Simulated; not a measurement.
{"series": "Zn clusters on monolayer h-BN", "what_changes": "the number of atoms", "about": "These values are gathered from the members' own records, and the series may have further members that aren't given here. A pair of members is compared in the methods that have both. The methods disagree on it if two put it in opposite orders, each by more than any stated margin, and it's otherwise too close to tell if one is within that margin. Signs are counted likewise. A percentage is null where the mean size is within the margin. Agreement between methods doesn't show that they're right.", "quantities": [{"quantity": "binding of the last atom, against a lone adatom, in eV", "methods_and_checks": ["Slab DFT in our DFT code, on the lowest flat and heaped clusters that a search with learned potentials and DFT found. Each semilocal method relaxed those, and any hybrid's or VASP's values are single points. A positive binding is a gain. One that breaks or much stretches a bond of the slab counts as reacted, and is used only where no other was found, or where most clusters react. A cluster is heaped if an atom sits on top of others, or stands over 1.2 Å above one and clearly further from the slab, so an upright one counts. Any other is called flat, and can be tilted, puckered or even three-dimensional. Either may be a saddle. This method missed our own marks against measurements. In r²SCAN+rVV10, dimers' binding on metals had a median error of 47% (0.09 eV; always guessing the measured median gives 34%), too strong in 6 of 14, with the right sign in 10 of 11 changes over 0.1 eV. Lone atoms' binding, nearly all on metals, had a median error of 26% (0.53 eV; always guessing the measured median gives 15%), too strong in 21 of 26, with the right sign in 48 of 62 changes over 0.1 eV. Whether the flat cluster of six is the lower gave the observed wetting in 50 of 59 pairs, and wrongly said 'wets' in 9 and 'does not wet' in 0, while guessing that metals alone are wetted gets 50. No nitride, silica or passivated face was among these. The search can miss a form's lowest cluster, and the slab, its mesh or a sheet's cell can be too small. A search of twice the effort from another seed, on 25 random pairs whose surface mostly stays intact, ended over 0.1 eV lower for 8 of 129 structures and as much higher for 1 (by at most 1.2 eV, or 11% of that one's binding against free atoms). It found 6 forms that the first hadn't, and missed 3. With a denser mesh (and a metal one layer thicker) or a wider sheet, the binding per atom of 12 clusters of four against free atoms moved by at most 0.09 eV (2%). Heaped less flat moved by at most 0.11 eV (10% of its mean size), but for one case whose new search missed the lowest heap, by 2.0 eV."], "members": [{"member": "2 atoms", "r²SCAN+rVV10": 0.09, "PBEsol": 0.13, "rev-vdW-DF2": 0.03, "HSE06+D3(BJ)": 0.09}, {"member": "3 atoms", "r²SCAN+rVV10": 0.42, "PBEsol": 0.46, "rev-vdW-DF2": 0.15}, {"member": "4 atoms", "r²SCAN+rVV10": 0.77, "PBEsol": 0.9, "rev-vdW-DF2": 0.38}, {"member": "5 atoms", "note": "Its own record lists doubts.", "r²SCAN+rVV10": 0.32, "PBEsol": 0.32, "rev-vdW-DF2": 0.14}, {"member": "6 atoms", "note": "Its own record lists doubts.", "r²SCAN+rVV10": 0.42, "PBEsol": 0.45, "rev-vdW-DF2": 0.15}], "agreement": {"margin": 0.05, "all methods": {"on_each_member's_sign": {"agree": 4, "disagree": 0, "too_close_to_tell": 1}, "on_each_pair's_order": {"agree": 7, "disagree": 0, "too_close_to_tell": 3}}, "PBEsol against r²SCAN+rVV10": {"on_each_member's_sign": {"agree": 5, "disagree": 0}, "on_each_pair's_order": {"agree": 9, "disagree": 0, "too_close_to_tell": 1}, "mean_difference": 0.048, "mean_absolute_difference_as_percent_of_the_mean_size": 11.9, "mean_absolute_difference_in_changes_between_members_as_percent_of_their_mean_size": 18.5}, "rev-vdW-DF2 against r²SCAN+rVV10": {"on_each_member's_sign": {"agree": 4, "disagree": 0, "too_close_to_tell": 1}, "on_each_pair's_order": {"agree": 7, "disagree": 0, "too_close_to_tell": 3}, "mean_difference": -0.234, "mean_absolute_difference_as_percent_of_the_mean_size": 57.9, "mean_absolute_difference_in_changes_between_members_as_percent_of_their_mean_size": 51.4}}}, {"quantity": "energy per atom over the bulk metal, in eV", "methods_and_checks": ["Slab DFT in our DFT code, on the lowest flat and heaped clusters that a search with learned potentials and DFT found. Each semilocal method relaxed those, and any hybrid's or VASP's values are single points. A positive binding is a gain. One that breaks or much stretches a bond of the slab counts as reacted, and is used only where no other was found, or where most clusters react. A cluster is heaped if an atom sits on top of others, or stands over 1.2 Å above one and clearly further from the slab, so an upright one counts. Any other is called flat, and can be tilted, puckered or even three-dimensional. Either may be a saddle. This method missed our own marks against measurements. In r²SCAN+rVV10, dimers' binding on metals had a median error of 47% (0.09 eV; always guessing the measured median gives 34%), too strong in 6 of 14, with the right sign in 10 of 11 changes over 0.1 eV. Lone atoms' binding, nearly all on metals, had a median error of 26% (0.53 eV; always guessing the measured median gives 15%), too strong in 21 of 26, with the right sign in 48 of 62 changes over 0.1 eV. Whether the flat cluster of six is the lower gave the observed wetting in 50 of 59 pairs, and wrongly said 'wets' in 9 and 'does not wet' in 0, while guessing that metals alone are wetted gets 50. No nitride, silica or passivated face was among these. The search can miss a form's lowest cluster, and the slab, its mesh or a sheet's cell can be too small. A search of twice the effort from another seed, on 25 random pairs whose surface mostly stays intact, ended over 0.1 eV lower for 8 of 129 structures and as much higher for 1 (by at most 1.2 eV, or 11% of that one's binding against free atoms). It found 6 forms that the first hadn't, and missed 3. With a denser mesh (and a metal one layer thicker) or a wider sheet, the binding per atom of 12 clusters of four against free atoms moved by at most 0.09 eV (2%). Heaped less flat moved by at most 0.11 eV (10% of its mean size), but for one case whose new search missed the lowest heap, by 2.0 eV."], "members": [{"member": "2 atoms", "r²SCAN+rVV10": 1.5, "PBEsol": 1.47, "rev-vdW-DF2": 0.97}, {"member": "3 atoms", "r²SCAN+rVV10": 1.37, "PBEsol": 1.34, "rev-vdW-DF2": 0.92}, {"member": "4 atoms", "r²SCAN+rVV10": 1.22, "PBEsol": 1.16, "rev-vdW-DF2": 0.84}, {"member": "5 atoms", "note": "Its own record lists doubts.", "r²SCAN+rVV10": 1.22, "PBEsol": 1.17, "rev-vdW-DF2": 0.84}, {"member": "6 atoms", "note": "Its own record lists doubts.", "r²SCAN+rVV10": 1.21, "PBEsol": 1.16, "rev-vdW-DF2": 0.84}], "agreement": {"margin": 0.04, "all methods": {"on_each_member's_sign": {"agree": 5, "disagree": 0}, "on_each_pair's_order": {"agree": 7, "disagree": 0, "too_close_to_tell": 3}}, "PBEsol against r²SCAN+rVV10": {"on_each_member's_sign": {"agree": 5, "disagree": 0}, "on_each_pair's_order": {"agree": 7, "disagree": 0, "too_close_to_tell": 3}, "mean_difference": -0.044, "mean_absolute_difference_as_percent_of_the_mean_size": 3.4, "mean_absolute_difference_in_changes_between_members_as_percent_of_their_mean_size": 11.0}, "rev-vdW-DF2 against r²SCAN+rVV10": {"on_each_member's_sign": {"agree": 5, "disagree": 0}, "on_each_pair's_order": {"agree": 7, "disagree": 0, "too_close_to_tell": 3}, "mean_difference": -0.422, "mean_absolute_difference_as_percent_of_the_mean_size": 32.4, "mean_absolute_difference_in_changes_between_members_as_percent_of_their_mean_size": 53.4}}}, {"quantity": "heaped less flat, for the whole cluster (positive if flat is lower), in eV", "methods_and_checks": ["Slab DFT in our DFT code, on the lowest flat and heaped clusters that a search with learned potentials and DFT found. Each semilocal method relaxed those, and any hybrid's or VASP's values are single points. A positive binding is a gain. One that breaks or much stretches a bond of the slab counts as reacted, and is used only where no other was found, or where most clusters react. A cluster is heaped if an atom sits on top of others, or stands over 1.2 Å above one and clearly further from the slab, so an upright one counts. Any other is called flat, and can be tilted, puckered or even three-dimensional. Either may be a saddle. This method missed our own marks against measurements. In r²SCAN+rVV10, dimers' binding on metals had a median error of 47% (0.09 eV; always guessing the measured median gives 34%), too strong in 6 of 14, with the right sign in 10 of 11 changes over 0.1 eV. Lone atoms' binding, nearly all on metals, had a median error of 26% (0.53 eV; always guessing the measured median gives 15%), too strong in 21 of 26, with the right sign in 48 of 62 changes over 0.1 eV. Whether the flat cluster of six is the lower gave the observed wetting in 50 of 59 pairs, and wrongly said 'wets' in 9 and 'does not wet' in 0, while guessing that metals alone are wetted gets 50. No nitride, silica or passivated face was among these. The search can miss a form's lowest cluster, and the slab, its mesh or a sheet's cell can be too small. A search of twice the effort from another seed, on 25 random pairs whose surface mostly stays intact, ended over 0.1 eV lower for 8 of 129 structures and as much higher for 1 (by at most 1.2 eV, or 11% of that one's binding against free atoms). It found 6 forms that the first hadn't, and missed 3. With a denser mesh (and a metal one layer thicker) or a wider sheet, the binding per atom of 12 clusters of four against free atoms moved by at most 0.09 eV (2%). Heaped less flat moved by at most 0.11 eV (10% of its mean size), but for one case whose new search missed the lowest heap, by 2.0 eV."], "members": [{"member": "3 atoms", "r²SCAN+rVV10": 0.19, "PBEsol": 0.08, "rev-vdW-DF2": 0.13}, {"member": "4 atoms", "r²SCAN+rVV10": -0.55, "PBEsol": -0.66, "rev-vdW-DF2": -0.3, "HSE06+D3(BJ)": -0.32}, {"member": "5 atoms", "note": "Its own record lists doubts.", "r²SCAN+rVV10": -0.46, "PBEsol": -0.55, "rev-vdW-DF2": -0.25}, {"member": "6 atoms", "note": "Its own record lists doubts.", "r²SCAN+rVV10": -0.19, "PBEsol": -0.3, "rev-vdW-DF2": -0.16, "HSE06+D3(BJ)": -0.16}], "agreement": {"margin": 0.05, "all methods": {"on_each_member's_sign": {"agree": 4, "disagree": 0}, "on_each_pair's_order": {"agree": 5, "disagree": 0, "too_close_to_tell": 1}}, "PBEsol against r²SCAN+rVV10": {"on_each_member's_sign": {"agree": 4, "disagree": 0}, "on_each_pair's_order": {"agree": 6, "disagree": 0}, "mean_difference": -0.105, "mean_absolute_difference_as_percent_of_the_mean_size": 30.2, "mean_absolute_difference_in_changes_between_members_as_percent_of_their_mean_size": 2.4}, "rev-vdW-DF2 against r²SCAN+rVV10": {"on_each_member's_sign": {"agree": 4, "disagree": 0}, "on_each_pair's_order": {"agree": 5, "disagree": 0, "too_close_to_tell": 1}, "mean_difference": 0.108, "mean_absolute_difference_as_percent_of_the_mean_size": 39.6, "mean_absolute_difference_in_changes_between_members_as_percent_of_their_mean_size": 44.6}, "HSE06+D3(BJ) against r²SCAN+rVV10": {"on_each_member's_sign": {"agree": 2, "disagree": 0}, "on_each_pair's_order": {"agree": 1, "disagree": 0}, "mean_difference": 0.13, "mean_absolute_difference_as_percent_of_the_mean_size": 35.1, "mean_absolute_difference_in_changes_between_members_as_percent_of_their_mean_size": 55.6}}}]}